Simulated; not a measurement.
{"property": "segregation of a dopant, solute or vacancy to a planar fault", "host": "Cu", "host_structure": "fcc", "fault": "top of the slip by 1/6[1 1 -2] on (1 1 1)", "guest": "P on a site of Cu", "series": ["Guests on sites of Cu at the top of the slip by 1/6[1 1 -2] on (1 1 1) in fcc Cu"], "definition": "A segregation energy is that of the cell with the guest at a site, less that with it at the reference, 11.4 Å from the fault's middle. A negative one means that the fault binds the guest. The crystal has slipped by 0.53 of the vector, where its energy is highest, so a negative one lowers the barrier to slip.", "method": "r²SCAN, with plane waves and PAW, in a fixed periodic cell of 132 sites, in which the faults lie 23 Å apart and the guest 8.8 Å from its images. The learned potential PET-MAD, which knows no charge, relaxed 15 starts, with the guest or its neighbours pushed off each site. r²SCAN relaxed every atom, from each ideal site, keeping each start's symmetry, with each atomic plane's centre held sideways. The plane waves faded out smoothly about a cutoff of 450 eV, with Gaussian smearing of 0.2 eV, and energies are taken to zero width. It was relaxed on 4×4×1 k-points, and its energy is on 7×7×2. The DFT code's search for lower electronic states ran on each final structure, on the coarser mesh, and included magnetic ones. PBEsol and RPBE repeated the main sites as single points on r²SCAN's structures, at 360 and 360 eV. The structures were scaled by 0.997 for PBEsol and 1.027 for RPBE, which brings the pure host to that functional's own volume. There is no spin–orbit coupling, and no vibration or temperature. Neighbours are listed out to 3.08 Å, or to 1.22 times the nearest one's distance if that is more.", "known_errors": "These segregation energies haven't been checked against measurements. Wider or longer cells, or denser k-meshes, moved the energies of ten substitutional solutes in nonmagnetic elemental metals by 0.005 eV (5%) on average, and at most by 0.02. Larger cells weren't tried in compounds. A search with three times the starts and no symmetry changed one of 13 cases drawn at random, none of them an interstitial, by over 0.01 eV. That was Ni in TiN, by 0.06, which can leave its site in several directions. A metal's expansion is an estimate, corrected by the finer mesh's stress and a guessed stiffness, and can differ by 0.05 Å from its relaxed structure's.", "segregation_energy_on_the_site_nearest_the_fault's_middle_eV": {"r2SCAN": -0.14, "PBEsol": -0.138, "RPBE": -0.117}, "agreement": "The methods agree on the sign. They span 0.023, or 17% of their mean size.", "sites": [{"height_ang": -1.06, "segregation_energy_eV": {"r2SCAN": -0.14, "PBEsol": -0.138, "RPBE": -0.117}, "r2SCAN": {"without_the_guest": {"neighbours_ang": "2 Cu at 2.471, 9 Cu at 2.529, 1 Cu at 3.018, 1 Cu at 3.081", "bader_charge_e": 0.0}, "neighbours_ang": "2 Cu at 2.459, 1 Cu at 2.475, 4 Cu at 2.503, 4 Cu at 2.536", "move_off_the_site_ang": 0.05, "bader_charge_e": -0.57, "segregation_on_the_coarser_mesh_eV": -0.138}}, {"height_ang": -3.13, "segregation_energy_eV": {"r2SCAN": -0.029, "PBEsol": -0.032, "RPBE": -0.021}, "r2SCAN": {"without_the_guest": {"neighbours_ang": "12 Cu at 2.529", "bader_charge_e": 0.0}, "neighbours_ang": "5 Cu at 2.524, 4 Cu at 2.530, 3 Cu at 2.537", "move_off_the_site_ang": 0.01, "bader_charge_e": -0.57, "segregation_on_the_coarser_mesh_eV": -0.038}}, {"height_ang": -5.19, "segregation_energy_eV": {"r2SCAN": -0.004}, "r2SCAN": {"without_the_guest": {"neighbours_ang": "12 Cu at 2.528", "bader_charge_e": 0.0}, "neighbours_ang": "9 Cu at 2.528, 3 Cu at 2.533", "move_off_the_site_ang": 0.0, "bader_charge_e": -0.57, "segregation_on_the_coarser_mesh_eV": -0.011}}, {"height_ang": -9.32, "segregation_energy_eV": {"r2SCAN": 0.0}, "r2SCAN": {"without_the_guest": {"neighbours_ang": "12 Cu at 2.528", "bader_charge_e": 0.0}, "neighbours_ang": "7 Cu at 2.528, 5 Cu at 2.532", "move_off_the_site_ang": 0.0, "bader_charge_e": -0.57, "segregation_on_the_coarser_mesh_eV": -0.004}}, {"height_ang": -11.39, "role": "the reference", "stands_at_eV": 0.0, "r2SCAN": {"without_the_guest": {"neighbours_ang": "12 Cu at 2.528", "bader_charge_e": 0.0}, "neighbours_ang": "8 Cu at 2.528, 4 Cu at 2.532", "move_off_the_site_ang": 0.0, "bader_charge_e": -0.57}}], "change_in_the_fault's_energy_for_each_percent_of_those_sites_mJ_per_m2": {"about": "It's an estimate for dilute guests spread at random, with no segregation. One part sums the energies on the 6 atomic planes of Cu nearest the fault, and is uncertain by about 0.9, from the reference alone. The other is from the fault's own stress, as each per cent changes the lattice by +0.038%, taken as alike along all axes.", "r2SCAN": -9.7, "its_parts": {"from_the_sites": -10.0, "from_the_lattice": 0.3}}, "relaxation_volume_at_the_reference_from_the_cell's_pressure_r2SCAN_ang3": 1.3, "clean_fault_r2SCAN": {"energy_mJ_per_m2": 187, "expansion_along_the_normal_ang": 0.06, "volume_for_each_site_ang3": 11.46}, "perfect_crystal_r2SCAN": {"space_group": "Fm-3m (225)", "unstrained_cell_to_which_the_indices_refer": {"a_ang": 3.576, "b_ang": 3.576, "c_ang": 3.576, "alpha": 90.0, "beta": 90.0, "gamma": 90.0}, "bulk_modulus_at_fixed_shape_and_sites_GPa": 162}, "structures_r2SCAN": {"about": "The atoms are those nearest the guest, in Å from it, with z along the fault's normal.", "cell_ang": [[7.585, -4.379, 0.0], [0.0, 8.759, 0.0], [-0.594, -0.343, 22.775]], "at_a_height_of_-1.06_ang": ["P 0.000 0.000 0.000", "Cu -0.562 1.108 2.122", "Cu 0.679 -1.041 2.122", "Cu -1.247 -0.720 -2.014", "Cu 0.020 1.471 -2.024", "Cu 1.284 -0.718 -2.024", "Cu -1.243 -2.173 0.059", "Cu -2.503 0.010 0.059", "Cu 1.279 2.188 0.063", "Cu 2.534 0.014 0.063", "Cu 1.283 -2.189 0.029", "Cu -1.254 2.206 0.029", "Cu -1.885 -1.088 2.217", "Cu 1.994 1.152 2.217", "Cu 0.013 -2.934 -2.041", "Cu -2.534 1.478 -2.041", "Cu 2.564 1.480 -2.028", "Cu -0.587 -3.259 2.178", "Cu -3.116 1.121 2.178", "Cu 3.223 -1.065 2.181", "Cu 0.689 3.324 2.181", "Cu -0.576 -0.333 4.225", "Cu -1.248 0.738 -4.087", "Cu 0.015 -1.450 -4.087", "Cu 1.282 0.740 -4.090", "Cu -1.836 3.301 2.168", "Cu 1.941 -3.240 2.168", "Cu -3.773 -2.179 0.055", "Cu -1.255 3.654 -2.028", "Cu 2.537 -2.914 -2.028"], "at_the_reference": ["P 0.000 0.000 0.000", "Cu 1.263 2.189 0.000", "Cu 2.527 0.000 0.000", "Cu -1.263 -2.189 0.000", "Cu -2.527 0.000 0.000", "Cu 1.264 -2.189 0.000", "Cu -1.264 2.189 0.000", "Cu -1.263 -0.729 -2.069", "Cu 1.263 0.729 2.069", "Cu -1.263 0.729 2.069", "Cu 0.000 1.458 -2.069", "Cu 0.000 -1.458 2.069", "Cu 1.263 -0.729 -2.069", "Cu -2.546 -1.470 2.086", "Cu 2.546 1.470 -2.086", "Cu 2.547 -1.470 2.086", "Cu 0.000 -2.941 -2.086", "Cu 0.000 2.941 2.086", "Cu -2.547 1.470 -2.086", "Cu 3.788 -0.724 -2.069", "Cu -2.522 2.919 2.070", "Cu -1.267 3.643 -2.070", "Cu -1.267 -3.643 2.069", "Cu 1.267 3.643 -2.069", "Cu 1.267 -3.643 2.070", "Cu 2.522 -2.919 -2.070", "Cu -3.788 0.724 2.069", "Cu 3.793 2.190 0.000", "Cu 0.000 4.379 0.000", "Cu 3.793 -2.190 0.000"]}, "run_times": ["r²SCAN relaxation of the perfect crystal, in the DFT code (1 atoms): 12 s on 8 vCPUs (AMD EPYC).", "r²SCAN single points of the perfect crystal, in the DFT code (11 atoms): 170 s on 8 vCPUs (AMD EPYC).", "r²SCAN relaxations and single points along a slip, in the DFT code, 2 runs (11 atoms): 108 to 1,056 s each on 16 vCPUs (AMD EPYC).", "a search of a guest's sites and forms on the learned potential PET-MAD (132 atoms): 52 s on 16 vCPUs (AMD EPYC).", "r²SCAN runs of the wide cell without a guest, in the DFT code, 2 runs (132 atoms): 86 to 477 s each on 16 vCPUs (AMD EPYC).", "r²SCAN relaxation and single point of a guest at one site, in the DFT code, 5 runs (132 atoms): 737 to 1,593 s each on 16 vCPUs (AMD EPYC).", "PBEsol search for the perfect crystal's volume, in the DFT code (1 atoms): 4 s on 8 vCPUs (AMD EPYC).", "PBEsol single points on r²SCAN's structures, in the DFT code, 3 runs (132 atoms): 387 to 469 s each on 16 vCPUs (AMD EPYC).", "RPBE search for the perfect crystal's volume, in the DFT code (1 atoms): 6 s on 8 vCPUs (AMD EPYC).", "RPBE single points on r²SCAN's structures, in the DFT code, 3 runs (132 atoms): 387 to 595 s each on 16 vCPUs (AMD EPYC)."]}